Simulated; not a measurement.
{"material": "amorphous As₁₅Ge₁₀Sb₁₀Te₆₅", "family": "chalcogenide glasses", "design": {"Ge": 10, "As": 15, "Sb": 10, "Si": 0, "Ga": 0, "chalcogens": {"Te": 100}}, "nominal_atomic_percent": {"As": 15, "Ge": 10, "Sb": 10, "Te": 65.0}, "method": "One small cell of this glass, which a learned potential quenched from the melt. r²SCAN-D3 in the DFT code relaxed the atoms without spin, in a cell whose volume the potential had set, and HSE06 was run on the result. A gap lies between a cell's highest filled and lowest empty levels at Γ. The gap without tail states leaves about four orbitals per hundred atoms out of each band. The formation energy is from the elements' crystals, with no correction. The quench is many orders of magnitude faster than any real melt's, and the glass has no hydrogen or pores, so a deposited film may be denser or lighter. This composition may crystallise or unmix when it is really melted. In tests r²SCAN-D3 lowered the potential's resting cells by 20 to 75 meV/atom, so the potential's structures are approximate.", "check_against_measurements": "None of these values has been checked against measurements.", "atoms_in_the_cell": {"As": 12, "Ge": 8, "Sb": 8, "Te": 52}, "shows_crystalline_order": false, "formation_energy_ev_per_atom": 0.071, "r2scan_gap_ev": 0.633, "r2scan_gap_without_tail_states_ev": 0.966, "hse06_gap_ev": 0.916, "hse06_gap_without_tail_states_ev": 1.298, "relaxation": {"converged": true, "steps": 13, "energy_change_ev": -2.187, "largest_force_left_ev_per_angstrom": 0.055}, "structure_from_the_learned_potential": {"cubic_cell_side_angstrom": 13.961, "positions_angstrom": {"As": [[5.295, 7.153, 0.271], [11.912, 8.32, 12.723], [4.069, 13.599, 13.041], [7.864, 6.607, 5.901], [11.067, 6.964, 8.287], [5.39, 4.531, 7.23], [1.068, 7.875, 8.17], [11.422, 0.006, 13.489], [11.845, 10.553, 3.851], [6.333, 12.516, 9.884], [9.39, 12.352, 7.302], [9.716, 7.504, 11.983]], "Ge": [[8.98, 4.369, 5.821], [0.3, 8.196, 10.46], [12.956, 11.085, 1.694], [4.192, 10.24, 5.942], [0.362, 2.704, 2.747], [13.05, 13.511, 9.562], [13.879, 0.051, 13.262], [6.108, 1.019, 12.921]], "Sb": [[1.492, 5.289, 5.531], [8.803, 11.402, 9.834], [11.814, 6.405, 3.673], [3.785, 1.858, 2.062], [13.304, 5.946, 1.171], [2.571, 8.596, 2.931], [7.557, 3.109, 1.709], [2.356, 1.134, 10.096]], "Te": [[3.374, 3.002, 6.229], [6.256, 8.362, 11.11], [6.952, 13.035, 6.498], [0.523, 2.556, 12.936], [5.927, 2.172, 3.826], [0.857, 5.289, 8.333], [6.592, 10.763, 5.021], [13.607, 12.971, 5.525], [9.952, 8.195, 6.257], [9.437, 6.115, 0.245], [8.006, 0.501, 0.685], [11.177, 4.448, 7.374], [1.016, 12.641, 11.239], [8.242, 9.5, 12.798], [12.298, 3.164, 0.735], [9.822, 3.39, 3.518], [1.799, 4.971, 2.226], [10.506, 8.693, 2.476], [3.081, 6.476, 12.922], [4.157, 7.586, 6.036], [11.551, 0.576, 4.433], [0.053, 1.806, 8.642], [7.341, 2.72, 7.047], [5.09, 3.402, 13.439], [0.659, 13.116, 1.647], [10.136, 0.81, 7.886], [11.109, 11.401, 13.813], [5.381, 11.532, 12.159], [9.173, 5.417, 9.323], [7.028, 1.006, 10.483], [7.499, 9.143, 8.761], [4.656, 9.555, 1.141], [3.646, 7.881, 8.822], [2.393, 8.964, 11.846], [0.494, 9.04, 0.973], [7.609, 7.023, 3.318], [9.998, 12.423, 3.54], [13.103, 6.18, 11.623], [4.499, 4.096, 9.641], [3.488, 11.128, 8.328], [2.069, 1.023, 4.275], [4.487, 13.12, 1.603], [13.823, 7.873, 4.92], [10.855, 0.211, 10.868], [2.407, 11.088, 4.244], [6.907, 4.438, 11.293], [13.189, 3.564, 5.02], [12.779, 11.509, 7.826], [9.47, 3.742, 12.815], [12.225, 9.825, 10.523], [5.113, 5.934, 2.681], [3.448, 13.877, 7.733]]}}, "structure_relaxed_by_dft": {"cubic_cell_side_angstrom": 13.961, "positions_angstrom": {"As": [[5.072, 7.339, 0.423], [12.099, 8.582, 12.664], [4.228, 13.788, 13.049], [7.633, 6.719, 5.755], [10.915, 6.964, 8.161], [5.193, 4.327, 7.124], [1.307, 7.97, 8.095], [11.398, 13.746, 13.48], [11.678, 10.32, 3.883], [6.633, 12.468, 9.898], [9.623, 12.26, 7.407], [9.859, 7.794, 12.079]], "Ge": [[8.74, 4.385, 5.873], [0.461, 8.215, 10.393], [12.941, 10.921, 1.824], [4.211, 10.206, 6.117], [0.241, 2.51, 2.734], [13.163, 13.642, 9.588], [13.825, 13.81, 13.345], [6.329, 1.055, 12.904]], "Sb": [[1.314, 5.41, 5.416], [9.201, 11.523, 10.026], [11.789, 6.182, 3.783], [3.984, 2.041, 2.02], [13.053, 5.875, 1.147], [2.475, 8.76, 3.024], [7.723, 3.193, 1.666], [2.74, 1.072, 10.027]], "Te": [[2.985, 2.918, 6.539], [6.419, 8.522, 11.278], [7.285, 13.075, 6.448], [0.431, 2.378, 13.049], [6.105, 2.385, 3.81], [0.411, 5.573, 8.138], [6.634, 10.734, 5.185], [13.305, 13.01, 5.251], [9.868, 8.158, 6.078], [9.606, 6.077, 0.074], [8.181, 0.542, 0.717], [10.745, 4.353, 7.644], [1.025, 12.614, 11.277], [8.233, 9.657, 13.023], [12.114, 3.11, 0.501], [9.801, 3.33, 3.698], [1.557, 4.881, 2.136], [10.471, 8.506, 2.402], [2.735, 6.518, 13.38], [4.194, 7.566, 6.008], [10.891, 0.091, 4.445], [0.266, 1.895, 8.808], [7.235, 2.706, 7.289], [5.406, 3.486, 13.259], [0.621, 12.944, 1.764], [10.388, 0.787, 7.85], [11.099, 11.209, 13.906], [5.367, 11.61, 12.11], [8.54, 6.218, 8.929], [7.082, 1.088, 10.415], [7.66, 9.105, 8.83], [4.639, 9.734, 1.377], [3.828, 7.711, 8.907], [2.724, 8.776, 11.687], [0.478, 8.962, 0.986], [7.569, 6.946, 3.115], [9.59, 11.808, 3.357], [13.147, 6.249, 11.487], [3.974, 3.991, 9.386], [3.704, 10.814, 8.646], [2.334, 1.366, 4.205], [4.474, 13.25, 1.611], [13.751, 7.914, 4.852], [10.813, 0.247, 10.766], [2.391, 11.171, 4.462], [7.097, 4.531, 11.229], [13.173, 3.565, 5.026], [13.172, 11.734, 7.742], [9.625, 3.864, 12.393], [12.376, 9.86, 10.361], [5.017, 5.813, 2.583], [3.778, 13.637, 7.883]]}}, "run_times": ["a learned potential's quench at 0.5 K/ps in LAMMPS, 4 melts to a run, 4 runs (400 atoms): 4,345 to 8,242 s each on 4 vCPUs (AMD EPYC).", "a learned potential's quench of 6 small cells in LAMMPS (80 atoms): 189 s on 4 vCPUs (AMD EPYC).", "r²SCAN-D3 relaxation, 6 runs (80 atoms): 123 to 259 s each on 16 vCPUs (AMD EPYC).", "r²SCAN-D3 single point, 6 runs (80 atoms): 9 to 28 s each on 16 vCPUs (AMD EPYC, Intel Xeon).", "HSE06 single point, 6 runs (80 atoms): 30 to 75 s each on 16 vCPUs (AMD EPYC, Intel Xeon)."]}